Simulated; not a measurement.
{"property": "energy of slip along a plane", "host": "Ta", "host_structure": "bcc", "slip": "slip by [0 0 1] on (1 1 0)", "series": ["The slip by [0 0 1] on (1 1 0) in bcc crystals", "Slip in bcc Ta"], "definition": "It's the generalised stacking-fault energy: the excess over the perfect crystal, for each unit of area, as the crystal above a plane slips on that below. Its highest value is the unstable fault energy, and isn't a dislocation's Peierls barrier. On the straight path the atoms and the cell relax only along the normal. Its second half mirrors its first. On the free path they also relax sideways, at right angles to the vector. No atom relaxes along the vector, and the plane keeps its smallest cell, so a lower route may exist.", "method": "r²SCAN, with plane waves and PAW, in a leaning periodic cell of 9 atoms with no vacuum, and one slip plane in its 21 Å. The learned potential PET-MAD mapped 143 shifts, up to 1.2 Å to either side of the straight path. Its lowest route gave the free path's starts. The plane waves faded out smoothly about a cutoff of 330 eV, with Gaussian smearing of 0.2 eV, and energies are taken to zero width. It was relaxed on 16×16×2 k-points, and its energy is on 30×30×4. The DFT code's search for lower electronic states ran on each final structure, and included magnetic ones. PBEsol, RPBE and LDA repeated the highest points as single points on r²SCAN's structures, at 300, 300 and 300 eV. The structures were scaled by 0.993 for PBEsol, 1.010 for RPBE and 0.984 for LDA, which brings the pure host to that functional's own volume. There is no spin–orbit coupling, and no vibration or temperature. Neighbours are listed out to 3.49 Å, or to 1.22 times the nearest one's distance if that is more.", "known_errors": "The energy of slip hasn't been checked against measurements. Cells half as long again moved six curves' tops by 0.3% on average. A search on a wider grid, with about four times the points, found no lower unbroken path for any of 20 curves drawn at random.", "geometry_r2SCAN": {"vector_in_the_printed_cells_ang": [-1.908, -2.698, 0.0], "its_length_ang": 3.305, "gap_between_the_atomic_planes_ang": 2.337}, "straight_path": {"highest_energy_mJ_per_m2": {"r2SCAN": 1717, "PBEsol": 1713, "RPBE": 1590, "LDA": 1713}, "agreement": "The methods agree on the sign. They span 127, or 8% of their mean size.", "its_share_of_the_vector": 0.5, "steepest_slope_r2SCAN_GPa": 16.2, "curve_r2SCAN": {"share_of_the_vector": [0.083, 0.167, 0.25, 0.333, 0.417, 0.5], "energy_mJ_per_m2": [169, 542, 982, 1374, 1630, 1717], "restoring_stress_GPa": [11.01, 15.83, 16.2, 12.33, 6.41, 0.0], "expansion_along_the_normal_ang": [0.02, 0.05, 0.12, 0.2, 0.26, 0.29], "shortest_distance_across_the_plane_ang": ["Ta–Ta 2.75", "Ta–Ta 2.69", "Ta–Ta 2.68", "Ta–Ta 2.70", "Ta–Ta 2.73", "Ta–Ta 2.74"]}, "at_the_highest_point_r2SCAN": {"on_the_coarser_mesh_mJ_per_m2": 1714, "nearest_inequivalent_atoms": [{"element": "Ta", "height_ang": -3.64, "neighbours_ang": "2 Ta at 2.810, 6 Ta at 2.861, 2 Ta at 3.260, 4 Ta at 3.304", "bader_charge_e": 0.08}, {"element": "Ta", "height_ang": -1.37, "neighbours_ang": "1 Ta at 2.742, 2 Ta at 2.810, 4 Ta at 2.862, 2 Ta at 3.260, 2 Ta at 3.305", "bader_charge_e": -0.08}], "cell_ang": [[2.862, 0.0, 0.0], [-0.954, 2.699, 0.0], [0.0, 0.0, 21.319]], "atoms_ang": ["Ta 0.954 1.349 1.174", "Ta 0.000 0.000 3.519", "Ta 0.954 1.349 5.852", "Ta 0.000 0.000 8.126", "Ta 0.000 0.000 10.868", "Ta 0.954 1.349 13.141", "Ta 0.000 0.000 15.475", "Ta 0.954 1.349 17.819", "Ta 0.000 0.000 20.156"]}}, "free_path": "It leapt 1.0 Å sideways between two points, past a ridge that wasn't calculated, so it gives no barrier.", "perfect_crystal_r2SCAN": {"space_group": "Im-3m (229)", "unstrained_cell_to_which_the_indices_refer": {"a_ang": 3.305, "b_ang": 3.305, "c_ang": 3.305, "alpha": 90.0, "beta": 90.0, "gamma": 90.0}, "bulk_modulus_at_fixed_shape_and_sites_GPa": 200, "atoms": [{"element": "Ta", "neighbours_ang": "8 Ta at 2.862, 6 Ta at 3.305", "bader_charge_e": 0.0}]}, "run_times": ["r²SCAN relaxation of the perfect crystal, in the DFT code (1 atoms): 18 s on 8 vCPUs (AMD EPYC).", "a search of paths of slip on the learned potential PET-MAD (6 atoms): 16 s on 16 vCPUs (AMD EPYC).", "r²SCAN single points of the perfect crystal, in the DFT code (9 atoms): 292 s on 8 vCPUs (AMD EPYC).", "r²SCAN relaxations and single points along a slip, in the DFT code, 3 runs (9 atoms): 1,028 to 9,392 s each on 16 vCPUs (AMD EPYC, Intel Xeon).", "PBEsol search for the perfect crystal's volume, in the DFT code (1 atoms): 7 s on 8 vCPUs (AMD EPYC).", "PBEsol single points on r²SCAN's structures, in the DFT code (9 atoms): 233 s on 16 vCPUs (Intel Xeon).", "RPBE search for the perfect crystal's volume, in the DFT code (1 atoms): 6 s on 8 vCPUs (AMD EPYC).", "RPBE single points on r²SCAN's structures, in the DFT code (9 atoms): 186 s on 16 vCPUs (AMD EPYC).", "LDA search for the perfect crystal's volume, in the DFT code (1 atoms): 16 s on 8 vCPUs (Intel Xeon).", "LDA single points on r²SCAN's structures, in the DFT code (9 atoms): 167 s on 16 vCPUs (AMD EPYC)."]}